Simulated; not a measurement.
{"reaction": "Ru(C2H5)Cp(CO)2 + Si(NH2)(OSiH3)3 → Ru(NH2)Cp(CO)2 + Si(OSiH3)3(CH2CH3)", "site": "Si(NH2)(OSiH3)3 stands for an amino group on oxide. The surface is silicon oxynitride.", "what": "Exchange. It breaks Ru–C and Si–N, and makes Ru–N and Si–C.", "abbreviations": {"Cp": "cyclopentadienyl, C5H5"}, "about": "In area-selective deposition, unwanted growth often starts at a few sites or flaws of the surface that should stay bare. This is one first reaction at such a site, of a precursor, a fragment of one, an inhibitor, a co-reactant or a by-product. The second reactant is a small molecule that stands for one site of a surface, and its other groups only cap the bonds that would go on into the solid. It's free in the gas, so it lacks the solid's stiffness, crowding and neighbouring sites, and a cap that bends round and binds can set a value or a trend. Each molecule is taken as a monomer, though some dimerise, as many of Al's do. The entropies and rates are those of two free molecules, so they don't give a chance of sticking to a surface. The reaction was listed by rule, so the same pair may react faster in another way, and its molecules may never have been made. A complex may be held by a cap, and needn't be the lowest. Formulas show which atoms were joined at the start, and no multiple bonds.", "method": {"program": "PySCF 2.15.1, in Gaussian basis sets with density fitting. Elements beyond Kr have scalar-relativistic core potentials, and lighter ones no relativity.", "search": "The learned potential OrbMol-v2 searched each molecule's shapes, conformers and spins. It sought the path from random guesses with the bonds half made, and by drawing the free molecules together, and followed each saddle down on both sides. Isomers of one complex are taken to interconvert freely.", "structures": "The lowest few forms of each molecule and the lowest path's saddles were relaxed in ωB97X-D3(BJ), in def2-TZVP with def2-SVP on C and H. So were that path's intermediates, and the reactants' complex and the deepest one where the potential binds them by over 34 kJ/mol, in one whole spin. That functional also gave the harmonic vibrations (by finite differences), the dipoles, the Mayer bond orders and the Hirshfeld charges, whose free atoms are spherical, spin-restricted Hartree–Fock ones.", "energies": "Single points on those structures in def2-TZVPD, with no counterpoise correction. ωB97M-V is the main method, and each molecule has the spin that is lowest in it. Open shells are unrestricted, and so is a singlet saddle, pair's complex or molecule with a partly filled d shell, where ωB97X-D3(BJ) finds that lower. Those states were tested for stability only in that functional, from which the others start. The d⁰ molecules of Cr, Ru and Os were tested too, unless a doubt says otherwise, but are taken as open shells only where all four functionals prefer that by 8 kJ/mol or more, since exact exchange favours it. Other singlet molecules are restricted and untested. r²SCAN has no exact exchange, and usually puts barriers too low. Spin–orbit coupling is left out, but for the levels of free O, OH and halogen atoms, which are from separate first-order PBE0 runs in our DFT code.", "thermal_terms": "Ideal gases at 1 bar, of rigid rotors with unscaled harmonic vibrations, each in one conformer. The entropy of modes under about 100 cm⁻¹ is damped by Grimme's formula. All the methods share these terms.", "rates": "Transition-state theory from the free reactants over each saddle, with Eckart's tunnelling. That is in series with their meeting, as hard spheres 5 Å across, and with the products' parting, by detailed balance with such a meeting (or for a single product, with its falling apart at kT/h). They're forward rates, in the limit of high pressure, with any complex in a steady state. An error of 10 kJ/mol changes one eightfold at 300 °C. The shared entropies' error can be tenfold too, and isn't in the spread."}, "known_errors": ["Against measurements on small molecules, ωB97M-V missed three of our five marks. Its reaction enthalpies are off by 7 kJ/mol on average (8%) in 27 cases with no transition metal, which passed, and by 20 (24%) in 14 with one, which missed. Its 16 rates of abstraction are off threefold on average, which passed. Its 12 other rates are off twentyfold, and their changes between like cases by 106%, which missed. The worst are its only two of transition metals: Ti(NMe2)4 with NH3 is ten million times too slow, for no known reason, and Fe(CO)4 with H2, which changes spin, 20,000 times too fast. Its 20 activation energies are off by 7 kJ/mol (42%), which missed. In that order CCSD(T), which lacks that Ti case, is off by 6%, 16%, elevenfold, eightfold and 21%. Four more cases have no calculated rate. Nearly all the rates are of silanes and germanes, and none is of Mo, W, Ru, Rh or Ir, nor of an exchange between centres, a silylation, an addition to an oxo or a transfer of O.", "In 47 random cases with a rate, most of them small, a separate search from other random starts gave one over ten times higher in 1 (2%), by 300,000 times, and over ten times lower in 2.", "DFT refines only the potential's lowest saddle for a stage, unless that fails. ", "No site's model was checked against a measurement on a surface. So a small difference between two sites may be chance."], "molecules": {"Ru(C2H5)Cp(CO)2": {"spin": "singlet", "reacting_bonds": ["Ru–C 2.13 Å, order 0.91"], "charges_e": ["Ru +0.33"], "dipole_D": 2.94, "symmetry_number": 1}, "Si(NH2)(OSiH3)3": {"spin": "singlet", "reacting_bonds": ["Si–N 1.70 Å, order 1.31"], "charges_e": ["Si +0.58"], "dipole_D": 1.16, "symmetry_number": 1}, "Ru(NH2)Cp(CO)2": {"spin": "singlet", "reacting_bonds": ["Ru–N 2.08 Å, order 0.93"], "charges_e": ["Ru +0.37"], "dipole_D": 2.73, "symmetry_number": 1}, "Si(OSiH3)3(CH2CH3)": {"spin": "singlet", "reacting_bonds": ["Si–C 1.84 Å, order 1.16"], "charges_e": ["Si +0.56"], "dipole_D": 0.24, "symmetry_number": 1}}, "reaction_enthalpy_at_298_K_kJ_mol": {"ωB97M-V": 91.6, "PW6B95-D3(BJ)": 88.6, "PBE0-D3(BJ)": 88.8, "r²SCAN-D4": 88.3, "range": "3.3 kJ/mol, 4% of their mean size", "signs": "agree"}, "of_which_zero_point_kJ_mol": -0.5, "reaction_entropy_at_298_K_J_mol_K": 7.1, "ωB97M-V_reaction_free_energy_at_1_bar_kJ_mol": {"100 °C": 89.2, "200 °C": 88.9, "300 °C": 88.7, "400 °C": 88.6}, "paths": [{"whole_spin": "singlet", "tries": 372, "path": "The lowest found. A lower one may exist.", "stages": [{"saddle_between": "the reactants' complex and the products' complex, by descents on the potential, whose saddle is like this one", "imaginary_mode_cm-1": "170i", "enthalpy_over_the_free_reactants_at_298_K_kJ_mol": {"ωB97M-V": 227.7, "PW6B95-D3(BJ)": 225.1, "PBE0-D3(BJ)": 240.2, "r²SCAN-D4": 247.4, "range": "22.3 kJ/mol, 9% of their mean size", "signs": "agree"}, "of_which_zero_point_kJ_mol": 3.2, "entropy_at_298_K_J_mol_K": -252.2, "parting": ["Ru–C 3.01 Å, order 0.10", "Si–N 1.78 Å, order 0.97"], "forming": ["Ru–N 2.95 Å, order 0.15", "Si–C 1.95 Å, order 0.99"], "charge_on_the_first_reactants_atoms_e": 0.52, "structure_Å": "Ru 0.00 0.00 0.00; C 2.54 -1.53 0.53; H 1.66 -0.92 0.88; H 2.49 -2.41 1.20; C 3.80 -0.73 0.82; H 3.86 0.17 0.18; H 4.69 -1.34 0.57; H 3.89 -0.41 1.87; C -1.97 -0.67 0.78; H -2.58 -1.45 0.32; C -1.01 -0.85 1.80; H -0.73 -1.81 2.23; C -0.42 0.41 2.14; H 0.33 0.59 2.91; C -1.03 1.39 1.29; H -0.81 2.46 1.29; C -1.96 0.73 0.43; H -2.60 1.22 -0.31; C 1.28 1.33 -0.52; O 1.96 2.21 -0.75; C -0.35 -0.43 -1.84; O -0.68 -0.64 -2.91; N 0.69 -2.72 -0.91; H 0.54 -3.01 0.05; H 0.20 -3.35 -1.53; Si 2.34 -2.19 -1.30; O 2.11 -2.76 -2.99; Si 1.24 -3.60 -4.06; H 0.45 -2.70 -4.95; H 0.26 -4.50 -3.38; H 2.11 -4.45 -4.92; O 3.69 -3.17 -1.14; Si 4.23 -4.30 -2.18; H 4.74 -3.75 -3.46; H 3.21 -5.34 -2.48; H 5.37 -5.00 -1.50; O 2.57 -0.63 -1.94; Si 2.99 -0.29 -3.49; H 4.16 -1.07 -3.98; H 1.86 -0.41 -4.45; H 3.38 1.15 -3.49"}], "lowest_complexes_found": [{"what": "the reactants' complex", "enthalpy_over_the_free_reactants_at_298_K_kJ_mol": {"ωB97M-V": -27.2, "PW6B95-D3(BJ)": -30.5, "PBE0-D3(BJ)": -25.2, "r²SCAN-D4": -24.3, "range": "6.2 kJ/mol, 23% of their mean size", "signs": "agree"}, "entropy_at_298_K_J_mol_K": -204.7, "parting": ["Ru–C 2.13 Å, order 0.91", "Si–N 1.70 Å, order 1.35"], "forming": ["Ru–N 5.46 Å, order 0.00", "Si–C 5.50 Å, order 0.00"], "charge_on_the_first_reactants_atoms_e": 0.08}]}], "rates": {"°C": [100, 200, 300, 400], "log10_rate_constant_cm3_per_molecule_and_s": {"ωB97M-V": [-51.4, -44.4, -39.8, -36.6], "PW6B95-D3(BJ)": [-51.1, -44.1, -39.6, -36.4], "PBE0-D3(BJ)": [-53.2, -45.8, -41.0, -37.5], "r²SCAN-D4": [-54.2, -46.6, -41.6, -38.1], "range": [3.1, 2.5, 2.0, 1.7]}, "ωB97M-V_log10_chance_per_collision": [-41.7, -34.8, -30.3, -27.0], "ωB97M-V_limited_at_300_°C_by": "a saddle", "ωB97M-V_tunnelling_factor_at_the_highest_saddle": [1.0, 1.0, 1.0, 1.0]}, "doubts": ["Some of these results are doubtful; see the notes after them."], "notes_on_the_results": {"doubts": ["On the potential the singlet saddle's descent towards the reactants stops in a strained form, about 208 kJ/mol over them. The way between the two wasn't sought, so the barrier may be higher."]}, "run_times": ["search over shapes, conformers and spins, with the learned potential OrbMol-v2, 4 runs (18 to 23 atoms): 65 to 219 s each on 4 vCPUs (AMD EPYC, Intel Xeon).", "ωB97X-D3(BJ) relaxations and vibrations, and single points in four functionals, in PySCF, 2 runs (18 to 22 atoms): 2,381 to 4,046 s each on 8 vCPUs (AMD EPYC).", "ωB97X-D3(BJ) relaxations and vibrations, and single points in four functionals, in PySCF, 2 runs (19 to 23 atoms): 1,183 to 1,590 s each on 16 vCPUs (AMD EPYC, Intel Xeon).", "search for a reaction's path, with the learned potential OrbMol-v2, 3 runs (41 atoms): 2,538 to 5,041 s each on 16 vCPUs (AMD EPYC, Intel Xeon).", "ωB97X-D3(BJ) saddle search and vibrations, and single points in four functionals, in PySCF (41 atoms): 12,994 s on 32 vCPUs (AMD EPYC).", "ωB97X-D3(BJ) relaxation of a complex, its vibrations, and single points in four functionals, in PySCF (41 atoms): 21,905 s on 32 vCPUs (AMD EPYC)."]}